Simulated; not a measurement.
{"formula": "Mg2Ni3Ge2", "space_group": "Pmma", "property": "plasma frequency and Fermi velocity", "method": {"name": "r²SCAN", "program": "The DFT code and BoltzTraP2 26.3.1", "known_error": "In our tests on 28 metals, its plasma frequencies missed the measured ones by 13% in the median and were mostly too high, most of all in the magnets Fe and FeSn, at 1.7 and 2.6 times the measured."}, "notes": ["BoltzTraP2 interpolated the bands from 1128 irreducible k-points. The sums over the Fermi surface are at 300 K, without spin–orbit coupling. The plasma frequency is Drude's, unscreened. All electrons are taken to have one mean free path λ, which isn't calculated. Correlations that make electrons heavier are left out."], "values": {"plasma_frequency_eV": 3.39, "rms_fermi_velocity_1e5_m_per_s": 3.98, "resistivity_times_mean_free_path_1e-16_ohm_m2": 18.0, "lowest_plasma_frequency_eV": 2.38, "highest_plasma_frequency_eV": 3.96, "resistivity_times_mean_free_path_along_best_axis_1e-16_ohm_m2": 14.0, "resistivity_times_mean_free_path_along_worst_axis_1e-16_ohm_m2": 30.3}, "structure": {"cell": {"a": 8.466, "b": 3.899, "c": 6.276}, "sites": [["Mg", "2a", 0, 0, 0], ["Mg", "2f", 0.25, 0.5, 0.3781], ["Ni", "2e", 0.25, 0, 0.7247], ["Ni", "4j", 0.0576, 0.5, 0.6881], ["Ge", "2c", 0, 0, 0.5], ["Ge", "2f", 0.25, 0.5, 0.9564]], "relaxed_in": "r²SCAN", "starting_structure": "a guess, made by putting other elements into another crystal's structure, and relaxing or resizing it with learned potentials"}, "ground_state": {"method": "r²SCAN", "program": "dft", "energy_above_hull_meV_per_atom": 36, "magnetic_order": "none"}, "notes_on_the_results": {"notes": ["The plasma frequency is 3.96 eV along b, 3.64 along a and 2.38 along c, with a root mean square of 3.39. On their own k-mesh, these sums have 0.41 states per eV and atom at the Fermi level.", "The resistivity times λ is 14.0 × 10⁻¹⁶ Ω m² along b, 16.1 along a and 30.3 along c, with a harmonic mean of 18.0."]}, "run_times": {"this_property": ["r²SCAN single point with band energies, 8 runs (14 atoms, 240 k-points): from 11 s (bands at 75 k-points) to 47 s (bands at 320 k-points) on 16 vCPUs (Intel Xeon), summing to 3.6 min.", "BoltzTraP2, band interpolation and Boltzmann transport, 4 runs (14 atoms, 9 bands): from 4 s (75 irreducible k-points) to 9 s (1,128 irreducible k-points) on 4 vCPUs (AMD EPYC), summing to 23 s.", "Together these used 60 vCPU-minutes."]}}